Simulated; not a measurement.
{"formula": "Ir2O2F3", "space_group": "C2/c", "property": "a calculation that gave no result", "of": {"calculation": "the phonons' Boltzmann equation", "settings": {"functional": "r2SCAN", "temperature": 300, "grain": 100}}, "method": {"name": "the phonons' Boltzmann equation, for the crystal as relaxed in r²SCAN", "program": "dft"}, "notes": ["The remaining notes are on the crystal's structure and ground state.", "Without a U, r²SCAN can turn an insulating oxide or halide with moments into a metal.", "r²SCAN can give a metal moments that are too large, or that the real one lacks, and can choose the wrong order."], "caution": "The crystal's structure or ground state is in some doubt; see the notes after the results.", "structure": {"cell": {"a": 12.505, "b": 4.675, "c": 5.495, "beta": 99.14}, "sites": [["Ir", "8f", 0.1514, 0.2395, 0.2944], ["O", "8f", 0.2034, 0.089, 0.629], ["F", "4e", 0, 0.063, 0.25], ["F", "8f", 0.0964, 0.4161, 0.9585]], "relaxed_in": "r²SCAN", "starting_structure": "a guess, made by putting other elements into another crystal's structure, and relaxing or resizing it with learned potentials"}, "ground_state": {"method": "r²SCAN", "program": "dft", "energy_above_hull_meV_per_atom": 0, "magnetic_order": "antiferromagnetic", "kind_of_order_is_decided_in_this_method": false}, "notes_on_the_results": {"notes": ["The conductivity isn't settled, since in 2 of the first 2 pairs of displaced supercells the electrons settled with other magnetic moments than the crystal's at rest. The supercells have other k-points and another smearing than the ground state, which can change a metal's moments too.", "The remaining notes are on the crystal's structure and ground state.", "The magnetic order is undecided, since the lowest states are too close to rank with confidence.", "Spin–orbit coupling takes the ground state's density of states at the Fermi level from 0.34 to 0.48 per eV per atom.", "Spin–orbit coupling takes the ground state's largest spin moment from 0.16 to 0.07 μB."]}, "run_times": {"this_calculation": ["Drawing of randomly displaced supercells: 2 s on 4 vCPUs (Intel Xeon).", "r²SCAN single point, 4 runs (spin-polarised): from 5.1 min (140 atoms, 12 k-points) to 15 min (84 atoms, 24 k-points) on 16 vCPUs (AMD EPYC), summing to 46 min.", "Together these used 12 vCPU-hours."]}}